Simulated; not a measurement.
{"formula": "Cm(HF)(BF4)2F", "space_group": "P2_1/m", "property": "magnetic ground state among collinear orders", "method": {"name": "r²SCAN", "program": "dft", "known_error": "On compounds of Ce, Yb and the actinides in our tests, it told rightly whether a magnet has a net moment or is an antiferromagnet in 29 of 41, and gave moments to 30 of 43 that have no magnetic order."}, "notes": ["The moments are spins alone, and a site's is that within a sphere whose radius is about 0.4 of its atom's shortest bond.", "The values with spin–orbit coupling rest on a further run, with no atom moved and the spins started along c. All the others leave it out.", "Nearly all the compounds of Cm from which the hull is built are copies of like elements' compounds, so a missing competing phase is likelier than usual.", "The gap of a halide in r²SCAN is typically 25 to 35% too narrow, by our tests.", "With spin–orbit coupling a gap in r²SCAN is usually too narrow, so it needn't be nearer the real one than the gap without."], "caution": "Some of these results are doubtful; see the notes after them.", "structure": {"cell": {"a": 7.118, "b": 5.868, "c": 8.723, "beta": 112.77}, "sites": [["Cm", "2e", 0.2333, 0.25, 0.157], ["B", "2e", 0.422, 0.25, 0.8111], ["B", "2e", 0.7402, 0.25, 0.549], ["H", "2e", 0.9426, 0.25, 0.3592], ["F", "2a", 0, 0, 0], ["F", "2e", 0.2778, 0.25, 0.8861], ["F", "2e", 0.3313, 0.25, 0.6428], ["F", "2e", 0.5739, 0.25, 0.3966], ["F", "2e", 0.9208, 0.25, 0.5221], ["F", "2e", 0.9465, 0.25, 0.25], ["F", "4f", 0.266, 0.5556, 0.3594], ["F", "4f", 0.4515, 0.5554, 0.1309]], "relaxed_in": "r²SCAN", "starting_structure": "a guess, made by putting other elements into another crystal's structure, with its cell estimated from like compounds, by learned potentials and a fit to DFT's volumes"}, "values": {"magnetic_order": "antiferromagnetic", "kind_of_order_is_decided_in_this_method": true, "net_moment_μB_per_formula_unit": 0.0, "site_moments_μB": {"Cm": [6.36, -6.36]}, "with_spin_orbit": {"sizes_of_spin_moments_μB": {"Cm": 6.18}}, "without_it_on_the_same_k_points": {"sizes_of_spin_moments_μB": {"Cm": 6.36}}, "list_of_orders": [{"order": "spins opposed in all of the Cm–Cm pairs at 4.48 Å, none at 6.21 Å, none at 6.42 Å and all at 7.12 Å", "energy_meV_per_magnetic_atom": -1.9}, {"order": "spins opposed in all of the Cm–Cm pairs at 4.48 Å, none at 6.21 Å, all at 6.42 Å and all at 7.12 Å", "energy_meV_per_magnetic_atom": -1.8}, {"order": "the ground state's order (spins opposed in all of the Cm–Cm pairs at 4.48 Å, all at 6.21 Å, all at 6.42 Å and none at 7.12 Å)", "energy_meV_per_magnetic_atom": -1.8}, {"order": "spins opposed in all of the Cm–Cm pairs at 4.48 Å, all at 6.21 Å, none at 6.42 Å and none at 7.12 Å", "energy_meV_per_magnetic_atom": -1.8}, {"order": "parallel spins", "energy_meV_per_magnetic_atom": 0}]}, "ground_state": {"method": "r²SCAN", "program": "dft", "energy_above_hull_meV_per_atom": 0}, "notes_on_the_results": {"notes": ["By their coarse meshes of k-points, the list's energies can be several meV off.", "Spins are opposed in all of the Cm–Cm pairs at 4.48 Å and in none at 5.87 Å. The spins form alternating (100) layers, 3.1 to 3.5 Å apart. The pairs that F bridges at over 140° are Cm–F–Cm at 4.48 Å (180°), all opposed.", "This is the lowest state found from ten collinear starts. The list's distances and energies, per Cm, are from rougher runs with fewer k-points, on the structure relaxed from parallel spins. With the full k-points, and relaxed only where that promised a gain, this state lies 1.8 meV per Cm below parallel spins. Relaxing this order promised next to no gain, so its structure is the one to which the parallel start relaxed. The list leaves out further states, from −0.9 up."]}}